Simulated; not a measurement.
{"formula": "Fr2CuF6", "space_group": "I4/mmm", "property": "Bader charges", "method": {"name": "r²SCAN, with Bader's analysis of the density", "program": "our DFT code", "known_error": "In our tests on over 100 crystals, our DFT code's and VASP's mean charges of an element differed by 0.01 e in the median, and by about 0.3 e at most, in perchlorates, where our DFT code's match a calculation with all the electrons."}, "notes": ["Sites are numbered by element in the order of the structure's list, and are given only where an element's atoms differ by 0.05 e or more.", "A Bader charge is not an oxidation state: in a salt it's usually smaller, and in an alloy it also counts how the atoms share the space.", "Our own script averages the atoms' charges, and gives any maximum of the density on a bond between two like atoms of a non-metal or metalloid to those atoms.", "The values leave out spin–orbit coupling.", "The remaining notes are on the crystal's structure and ground state.", "Nearly all the compounds of Fr from which the hull is built are copies of like elements' compounds, so a missing competing phase is likelier than usual.", "r²SCAN can choose the wrong magnetic order, or give one to a crystal that really has none."], "caution": "The crystal's structure or ground state is in some doubt; see the notes after the results.", "structure": {"cell": {"a": 6.566, "c": 8.827}, "sites": [["Fr", "4d", 0, 0.5, 0.25], ["Cu", "2a", 0, 0, 0], ["F", "4e", 0, 0, 0.1989], ["F", "8h", 0.2004, 0.2004, 0]], "relaxed_in": "r²SCAN", "starting_structure": "a guess, made by putting other elements into another crystal's structure, with its cell estimated from like compounds, by learned potentials and a fit to DFT's volumes"}, "values": {"mean_charges_e": {"Fr": 0.96, "Cu": 1.81, "F": -0.62}, "charges_of_unlike_sites_e": {"F1": -0.56, "F2": -0.65}, "mean_basin_volumes_Å3": {"Fr": 39.3, "Cu": 6.3, "F": 15.5}}, "ground_state": {"method": "r²SCAN", "program": "our DFT code", "energy_above_hull_meV_per_atom": 0, "magnetic_order": "ferromagnetic", "kind_of_order_is_decided_in_this_method": false}, "notes_on_the_results": {"notes": ["The basins leave out 6% of the cell, where the density is under 0.001 electrons per bohr³.", "The remaining notes are on the crystal's structure and ground state.", "The crystal's relaxation began in space group Fm-3m with 9 atoms in the primitive cell, and didn't keep that symmetry.", "The magnetic order is undecided, since the lowest states are too close to rank with confidence.", "Without a U, the gap in r²SCAN of a compound with moments on an open d shell can be several times too narrow."]}, "run_times": {"this_property": ["Our DFT code, r²SCAN single point with Bader charges (9 atoms, 192 k-points, spin-polarised): 23 s on 4 vCPUs (AMD EPYC)."]}}